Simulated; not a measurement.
{"film": "NiAl", "space_group": "Pm-3m (221)", "method": "Exact exchange with the random phase approximation (RPA) on PBEsol's orbitals, in our DFT code, on rev-vdW-DF2's structures, with a screening cutoff of 400 eV whose convergence wasn't tested. Fermi–Dirac smearing of 0.1 eV is roughly taken out by the mean of the energy and the free energy, which wasn't tested against narrower widths. The RPA's values haven't been checked against measurements. The functionals beside it: Plane-wave PAW DFT in our DFT code, with no Hubbard U or spin–orbit coupling. rev-vdW-DF2 made the structures, and the other functionals are single points on those. Each energy had a search for lower electronic states, and is extrapolated to no smearing. optB88-vdW is close kin to rev-vdW-DF2, so their agreement shows little, and RPBE has no dispersion, which leaves layered and molecular crystals strained or unbound. VASP repeats three of the functionals on the same structures and meshes, at 600 eV, with its GW datasets for the transition metals, as the lower of runs with and without spin.", "doubt": "It's counted from ferromagnetic Ni, for which the RPA is more doubtful.", "static_energy_of_formation_from_the_solid_elements_in_eV_an_atom": {"by_mesh": [{"k_meshes": {"NiAl": "7×7×7", "Ni": "10×10×10", "Al": "9×9×9"}, "RPA": -0.61}, {"k_meshes": {"NiAl": "10×10×10", "Ni": "13×13×13", "Al": "12×12×12"}, "RPA": -0.613}, {"k_meshes": {"NiAl": "12×12×12", "Ni": "16×16×16", "Al": "14×14×14"}, "RPA": -0.613}], "functionals": {"rev-vdW-DF2": -0.659, "r²SCAN+rVV10": -0.668, "optB88-vdW": -0.657, "RPBE": -0.636}, "functionals_in_VASP": {"rev-vdW-DF2": -0.664, "r²SCAN+rVV10": -0.67, "optB88-vdW": -0.658}}, "VASP's_as_a_percentage_of_dft's": {"rev-vdW-DF2": 100.8, "r²SCAN+rVV10": 100.3, "optB88-vdW": 100.2}, "functionals_as_percentages_of_the_RPA_on_its_finest_mesh": {"rev-vdW-DF2": 108, "r²SCAN+rVV10": 109, "optB88-vdW": 107, "RPBE": 104}, "structure_in_rev-vdW-DF2": {"cell": {"a_Å": 2.881, "b_Å": 2.881, "c_Å": 2.881, "alpha": 90.0, "beta": 90.0, "gamma": 90.0}, "fractional_positions": "Al 0.5000 0.5000 0.5000; Ni 0.0000 0.0000 0.0000"}, "run_times": ["the RPA on PBEsol's orbitals, in our DFT code, 7 runs (1 to 2 atoms): 8 to 17 s each on one H200.", "the RPA on PBEsol's orbitals, in our DFT code, 2 runs (1 atoms): 9 to 10 s each on one H100."]}